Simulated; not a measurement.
{"material": "perovskite SrTiO₃ with 5 Ca for Sr in 8 formula units, with its cations in a quasi-random order, stress-free", "wanted": "its energy against competing phases", "series": ["perovskite SrTiO₃ with 5 M for Sr in 8 formula units, with its cations in a quasi-random order, stress-free: M changes", "perovskite SrTiO₃ with n times 1 Ca for Sr, with its cations in a quasi-random order, stress-free: the share changes", "perovskite ATiO₃ with 5 Ca for A in 8 formula units, with its cations in a quasi-random order, stress-free: A changes"], "method": "Plane-wave PAW DFT in VASP 6.6.1 (a patched build, r10), at 0 K and without spin, in a neutral periodic cell, Sr₃Ca₅Ti₈O₂₄. It has a cutoff of 600 eV, mostly the GW potentials, a correction for Pulay stress, and 8 k-points, moved a quarter of a step off Γ. Its cations' order is the one in that cell whose pair correlations are nearest to a random alloy's. The learned potential PET-MAD searched for distortions from 34 shaken starts, and PBEsol relaxed its lowest 3 minima and went on from the lowest. As the cell repeats, its remaining Sr atoms form endless sheets of sites under 4 Å apart. Each functional relaxed the atoms and the lattice itself, and went on downhill wherever a vibration at Γ was unstable, alone or with a strain, whose stiffness was taken from the learned potential. So only distortions with this cell's period were tried. Each other phase has its own search and relaxations, in a cell and on a k-mesh of its own. HSE06's energies are for the r²SCAN+rVV10 structures, as PBEsol's on a fine k-mesh plus the hybrid's change from it on a coarse one.", "definitions": "A formula unit is that of the undoped host, SrTiO₃, with its share of any added or missing atoms. Energies have no zero-point or thermal part, and no surfaces. A cell's framework is the bonds of the cations on Ti's sites, up to 1.3 times each one's mean length. The cell counts as its phase while it keeps most of the ideal framework's bonds, gains few others, and keeps roughly its shape, so it may be tilted, distorted, or rebuilt around a dopant. Coordinations are Hoppe's effective ones. Other compounds of these elements, which weren't tried, may lie lower.", "known_errors": ["These energies have no check against measurements for such oxides.", "In four cases, finer k-meshes moved these energies by up to 1.5 meV per formula unit (6% of that difference), and HSE06's by up to 4 meV (1% of that one).", "A doped cell is one arrangement, and not an average over them. So the arrangement, and the cell's shape, can decide the sign of a change, and of a trend with the share.", "The learned potential slightly favours polar forms. Of the first 135 cells that were searched again from another seed, two ended lower, by 1 and 4 meV per formula unit. "], "a_formula_unit_could_split_into": {"perovskite SrTiO₃": 0.375, "perovskite CaTiO₃": 0.625}, "its energy over the compounds into which it could split, in meV per formula unit": {"r²SCAN+rVV10": 68.2, "PBEsol": 59.6, "LDA": 67.0, "HSE06": 59.0, "methods_agree_on_the_sign": "yes"}, "each_phase_in_r²SCAN+rVV10": {"perovskite": {"space_group": "Pm", "a_b_c_A": [3.84, 3.852, 3.85], "volume_per_formula_unit_A3": 56.95, "mean_bond_A_and_coordination": {"Sr": [2.638, 9.4], "Ca": [2.524, 8.4], "Ti": [1.949, 5.9]}, "framework's_bonds": {"ideal": 48, "lost": 0, "new": 0}, "largest_shift_from_an_ideal_site_A": 0.43, "HSE06_gap_eV": 3.87}, "perovskite SrTiO₃": {"space_group": "Cc", "a_b_c_A": [3.899, 3.899, 3.894], "volume_per_formula_unit_A3": 59.2, "mean_bond_A_and_coordination": {"Sr": [2.743, 11.7], "Ti": [1.949, 5.9]}, "framework's_bonds": {"ideal": 24, "lost": 0, "new": 0}, "largest_shift_from_an_ideal_site_A": 0.13, "HSE06_gap_eV": 3.49}, "perovskite CaTiO₃": {"space_group": "Pnma", "a_b_c_A": [3.813, 3.813, 3.802], "volume_per_formula_unit_A3": 55.25, "mean_bond_A_and_coordination": {"Ca": [2.462, 7.7], "Ti": [1.953, 6.0]}, "framework's_bonds": {"ideal": 24, "lost": 0, "new": 0}, "largest_shift_from_an_ideal_site_A": 0.44, "HSE06_gap_eV": 3.97}}, "run_times": ["a search with the learned potential PET-MAD, 3 runs (20 to 40 atoms): 93 to 306 s each on 16 vCPUs (AMD EPYC).", "PBEsol permittivity and Born charges by perturbation theory in Quantum ESPRESSO (40 atoms): 2,055 s on 32 vCPUs (Intel Xeon).", "PBEsol forces on displaced atoms in Quantum ESPRESSO, 3 runs (40 atoms): 389 to 621 s each on 32 vCPUs (AMD EPYC, Intel Xeon)."]}